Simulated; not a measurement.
{"formula": "SrB2Se6", "space_group": "Cmc2_1", "property": "infrared spectrum", "method": {"name": "r²SCAN+rVV10, from the harmonic vibrations at Γ and the Born charges, with the response to a field in r²SCAN", "program": "dft", "known_error": "In our tests of r²SCAN on 200 measured infrared and Raman lines of 41 crystals, half of the frequencies were within 1.6% and nine in ten within 7%, soft ones worst, but no intensity was compared with a measurement."}, "notes": ["By symmetry, the optical modes are 12A2, seen in Raman spectra alone; and 14A1 + 11B1 + 14B2, seen in both Raman and infrared spectra.", "Only a few kinds of bond are examined in naming a mode's motion, so it may also stretch others.", "The lines are at their harmonic, transverse frequencies. Stability away from Γ wasn't calculated. Intensities are areas, averaged over directions and for a mole of the formula as it's written. A relative one has the largest as 100, and is null where symmetry forbids the line. Brackets give the direction of the field that is absorbed. Only the main shares of the kinetic energy are given.", "The remaining notes are on the crystal's structure and ground state.", "The gap in r²SCAN+rVV10 is typically 20 to 30% too narrow, by our tests."], "caution": "The crystal's structure or ground state is in some doubt; see the notes after the results.", "structure": {"cell": {"a": 12.31, "b": 6.878, "c": 10.429}, "sites": [["Sr", "4a", 0, 0.2133, 0], ["B", "8b", 0.1074, 0.2818, 0.4418], ["Se", "4a", 0, 0.1561, 0.3109], ["Se", "4a", 0, 0.3477, 0.5905], ["Se", "8b", 0.1776, 0.4858, 0.8547], ["Se", "8b", 0.2071, 0.0924, 0.531]], "relaxed_in": "r²SCAN+rVV10", "starting_structure": "a guess, made by putting other elements into another crystal's structure, and relaxing or resizing it with learned potentials"}, "values": {"infrared_active_lines": 39, "strongest_line_cm-1": 560, "its_intensity_km_per_mol": 728, "total_intensity_km_per_mol": 1724, "highest_polar_longitudinal_frequency_cm-1": 670, "lines": [{"frequency_cm-1": 23, "symmetry": "A2", "relative_intensity": null, "raman_active": true, "kinetic_energy": "Se 84%", "motion": "shifts B₂Se₆ groups"}, {"frequency_cm-1": 25, "symmetry": "A1 (∥ c)", "relative_intensity": 0, "raman_active": true, "kinetic_energy": "Se 81%, Sr 16%", "motion": "shifts B₂Se₆ groups"}, {"frequency_cm-1": 49, "symmetry": "B2 (∥ b)", "relative_intensity": 0, "raman_active": true, "kinetic_energy": "Se 84%", "motion": "bends B₂Se₆ groups"}, {"frequency_cm-1": 50, "symmetry": "A1 (∥ c)", "relative_intensity": 1, "raman_active": true, "kinetic_energy": "Se 71%, Sr 28%", "motion": "bends B₂Se₆ groups"}, {"frequency_cm-1": 57, "symmetry": "B1 (∥ a)", "relative_intensity": 5, "raman_active": true, "kinetic_energy": "Sr 53%, Se 46%"}, {"frequency_cm-1": 59, "symmetry": "A2", "relative_intensity": null, "raman_active": true, "kinetic_energy": "Sr 66%, Se 33%"}, {"frequency_cm-1": 66, "symmetry": "B2 (∥ b)", "relative_intensity": 0, "raman_active": true, "kinetic_energy": "Se 79%, Sr 18%", "motion": "shifts B₂Se₆ groups"}, {"frequency_cm-1": 96, "symmetry": "B1 (∥ a)", "relative_intensity": 3, "raman_active": true, "kinetic_energy": "Se 78%, Sr 19%", "motion": "bends B₂Se₆ groups"}, {"frequency_cm-1": 97, "symmetry": "B2 (∥ b)", "relative_intensity": 4, "raman_active": true, "kinetic_energy": "Se 57%, Sr 42%"}, {"frequency_cm-1": 98, "symmetry": "A1 (∥ c)", "relative_intensity": 1, "raman_active": true, "kinetic_energy": "Se 82%, Sr 18%"}, {"frequency_cm-1": 98, "symmetry": "A2", "relative_intensity": null, "raman_active": true, "kinetic_energy": "Se 95%", "motion": "bends B₂Se₆ groups"}, {"frequency_cm-1": 103, "symmetry": "B1 (∥ a)", "relative_intensity": 2, "raman_active": true, "kinetic_energy": "Se 91%", "motion": "turns B₂Se₆ groups"}, {"frequency_cm-1": 105, "symmetry": "A1 (∥ c)", "relative_intensity": 1, "raman_active": true, "kinetic_energy": "Sr 55%, Se 43%"}, {"frequency_cm-1": 105, "symmetry": "A2", "relative_intensity": null, "raman_active": true, "kinetic_energy": "Se 86%", "motion": "turns B₂Se₆ groups"}, {"frequency_cm-1": 106, "symmetry": "B2 (∥ b)", "relative_intensity": 4, "raman_active": true, "kinetic_energy": "Se 63%, Sr 36%"}, {"frequency_cm-1": 107, "symmetry": "A1 (∥ c)", "relative_intensity": 2, "raman_active": true, "kinetic_energy": "Sr 57%, Se 43%"}, {"frequency_cm-1": 110, "symmetry": "B2 (∥ b)", "relative_intensity": 6, "raman_active": true, "kinetic_energy": "Sr 65%, Se 34%"}, {"frequency_cm-1": 113, "symmetry": "A2", "relative_intensity": null, "raman_active": true, "kinetic_energy": "Se 94%", "motion": "bends B₂Se₆ groups"}, {"frequency_cm-1": 116, "symmetry": "B1 (∥ a)", "relative_intensity": 2, "raman_active": true, "kinetic_energy": "Se 95%"}, {"frequency_cm-1": 135, "symmetry": "B2 (∥ b)", "relative_intensity": 1, "raman_active": true, "kinetic_energy": "Se 94%", "motion": "bends B₂Se₆ groups"}, {"frequency_cm-1": 140, "symmetry": "A1 (∥ c)", "relative_intensity": 0, "raman_active": true, "kinetic_energy": "Se 97%", "motion": "bends B₂Se₆ groups"}, {"frequency_cm-1": 143, "symmetry": "A2", "relative_intensity": null, "raman_active": true, "kinetic_energy": "Se 94%", "motion": "bends B₂Se₆ groups"}, {"frequency_cm-1": 144, "symmetry": "B1 (∥ a)", "relative_intensity": 0, "raman_active": true, "kinetic_energy": "Se 95%", "motion": "bends B₂Se₆ groups"}, {"frequency_cm-1": 149, "symmetry": "B2 (∥ b)", "relative_intensity": 0, "raman_active": true, "kinetic_energy": "Se 99%", "motion": "bends B₂Se₆ groups"}, {"frequency_cm-1": 149, "symmetry": "A1 (∥ c)", "relative_intensity": 1, "raman_active": true, "kinetic_energy": "Se 97%", "motion": "bends B₂Se₆ groups"}, {"frequency_cm-1": 172, "symmetry": "A2", "relative_intensity": null, "raman_active": true, "kinetic_energy": "Se 97%", "motion": "bends B₂Se₆ groups"}, {"frequency_cm-1": 172, "symmetry": "A1 (∥ c)", "relative_intensity": 0, "raman_active": true, "kinetic_energy": "Se 93%", "motion": "bends B₂Se₆ groups"}, {"frequency_cm-1": 175, "symmetry": "B1 (∥ a)", "relative_intensity": 0, "raman_active": true, "kinetic_energy": "Se 97%", "motion": "bends B₂Se₆ groups"}, {"frequency_cm-1": 176, "symmetry": "B2 (∥ b)", "relative_intensity": 7, "raman_active": true, "kinetic_energy": "Se 93%", "motion": "bends B₂Se₆ groups"}, {"frequency_cm-1": 192, "symmetry": "B2 (∥ b)", "relative_intensity": 0, "raman_active": true, "kinetic_energy": "Se 98%", "motion": "bends B₂Se₆ groups"}, {"frequency_cm-1": 192, "symmetry": "A1 (∥ c)", "relative_intensity": 0, "raman_active": true, "kinetic_energy": "Se 97%", "motion": "bends B₂Se₆ groups"}, {"frequency_cm-1": 219, "symmetry": "B1 (∥ a)", "relative_intensity": 3, "raman_active": true, "kinetic_energy": "Se 100%", "motion": "stretches B–Se"}, {"frequency_cm-1": 220, "symmetry": "A2", "relative_intensity": null, "raman_active": true, "kinetic_energy": "Se 100%", "motion": "stretches B–Se"}, {"frequency_cm-1": 240, "symmetry": "B2 (∥ b)", "relative_intensity": 0, "raman_active": true, "kinetic_energy": "Se 100%", "motion": "stretches B–Se symmetrically"}, {"frequency_cm-1": 240, "symmetry": "A1 (∥ c)", "relative_intensity": 0, "raman_active": true, "kinetic_energy": "Se 100%", "motion": "stretches B–Se symmetrically"}, {"frequency_cm-1": 272, "symmetry": "A2", "relative_intensity": null, "raman_active": true, "kinetic_energy": "Se 100%", "motion": "turns B₂Se₆ groups"}, {"frequency_cm-1": 273, "symmetry": "B1 (∥ a)", "relative_intensity": 0, "raman_active": true, "kinetic_energy": "Se 100%", "motion": "turns B₂Se₆ groups"}, {"frequency_cm-1": 278, "symmetry": "B2 (∥ b)", "relative_intensity": 0, "raman_active": true, "kinetic_energy": "Se 100%", "motion": "bends B₂Se₆ groups"}, {"frequency_cm-1": 279, "symmetry": "A1 (∥ c)", "relative_intensity": 0, "raman_active": true, "kinetic_energy": "Se 100%", "motion": "bends B₂Se₆ groups"}, {"frequency_cm-1": 511, "symmetry": "A2", "relative_intensity": null, "raman_active": true, "kinetic_energy": "B 96%", "motion": "stretches B–Se antisymmetrically"}, {"frequency_cm-1": 512, "symmetry": "B1 (∥ a)", "relative_intensity": 4, "raman_active": true, "kinetic_energy": "B 96%", "motion": "stretches B–Se antisymmetrically"}, {"frequency_cm-1": 549, "symmetry": "A1 (∥ c)", "relative_intensity": 12, "raman_active": true, "kinetic_energy": "B 93%", "motion": "stretches B–Se"}, {"frequency_cm-1": 553, "symmetry": "B2 (∥ b)", "relative_intensity": 2, "raman_active": true, "kinetic_energy": "B 92%", "motion": "stretches B–Se"}, {"frequency_cm-1": 559, "symmetry": "A2", "relative_intensity": null, "raman_active": true, "kinetic_energy": "B 93%", "motion": "stretches B–Se"}, {"frequency_cm-1": 560, "symmetry": "B1 (∥ a)", "relative_intensity": 100, "raman_active": true, "kinetic_energy": "B 93%", "motion": "stretches B–Se"}, {"frequency_cm-1": 641, "symmetry": "A1 (∥ c)", "relative_intensity": 4, "raman_active": true, "kinetic_energy": "B 96%", "motion": "stretches B–Se"}, {"frequency_cm-1": 641, "symmetry": "B2 (∥ b)", "relative_intensity": 30, "raman_active": true, "kinetic_energy": "B 96%", "motion": "stretches B–Se"}, {"frequency_cm-1": 659, "symmetry": "A1 (∥ c)", "relative_intensity": 8, "raman_active": true, "kinetic_energy": "B 95%", "motion": "stretches B–Se"}, {"frequency_cm-1": 660, "symmetry": "A2", "relative_intensity": null, "raman_active": true, "kinetic_energy": "B 93%", "motion": "stretches B–Se antisymmetrically"}, {"frequency_cm-1": 661, "symmetry": "B2 (∥ b)", "relative_intensity": 29, "raman_active": true, "kinetic_energy": "B 95%", "motion": "stretches B–Se"}, {"frequency_cm-1": 666, "symmetry": "B1 (∥ a)", "relative_intensity": 0, "raman_active": true, "kinetic_energy": "B 93%", "motion": "stretches B–Se antisymmetrically"}]}, "ground_state": {"method": "r²SCAN+rVV10", "program": "dft", "energy_above_hull_meV_per_atom": 17, "magnetic_order": "none"}, "notes_on_the_results": {"notes": ["The Born charges, as means over directions and each element's atoms, are 2.60 for Sr, 1.36 for B and −0.89 for Se. A line's dipole needn't follow from the mean Born charges, since their principal values run from 2.00 to 3.19 for Sr, from 0.57 to 1.96 for B and from −2.14 to 0.18 for Se.", "The remaining notes are on the crystal's structure and ground state.", "Learned potentials relaxed some other structures of this formula and put them higher, and DFT didn't calculate them, so one may still be lower."]}, "run_times": {"this_property": ["r²SCAN+rVV10 finite-difference Γ-point phonons with their ground state (18 atoms, 48 k-points): 7.1 min on 16 vCPUs (Intel Xeon).", "r²SCAN DFPT permittivity and Born charges with their ground state (18 atoms, 48 k-points, further k-points of its own for the field's response): 32 s on 16 vCPUs (AMD EPYC).", "Together these used 2.0 vCPU-hours."]}}